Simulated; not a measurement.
{"material": "Pnma Sr₂Ge(100) on P6₃mc AlN(10-10)", "family": "junctions of semiconductors and insulators", "design": {"substrate": "AlN", "film": "Sr2Ge", "fit": 1}, "method": "One abrupt interface between two stoichiometric slabs in vacuum, at 0 K, with the film strained to the substrate. Indices are on the axes of each space group's standard setting. Each crystal was relaxed beforehand in r²SCAN+rVV10 in VASP. The learned potential PET-MAD ranked its faces and endings, and with D3 chose the arrangement, and but for magnetic metals and some other magnets set the film's thinning and inner displacements and each slab's far face, which DFT holds as they are. r²SCAN+rVV10 in our DFT code (PAW, 480 eV, dipole correction) relaxed up to 6 Å on each side of the interface, and the same atoms of each slab alone, for up to three pairs of endings. The values are those of the pair with the highest work of separation less the cost of its two cuts, which is the potential's less what the bare slabs gain in DFT. Band edges are those of the unstrained bulk crystals in HSE06, plus any spin–orbit shift from r²SCAN in VASP, lined up by the atoms' potentials in each slab's middle, and followed to the interface along any field there.", "check_against_measurements": {"summary": "The valence offsets were compared with published measurements on 103 pairs, whatever face was measured, and the conduction offsets on 40, many of them derived from measured gaps. They were 0.91 and 0.93 eV off (root mean square). Half of the valence offsets were within 0.38 eV, but 19 missed by over 1 eV, and the worst by 3.9 eV. Sorted afterwards, those with a face that is said to be made neutral by a partly filled plane, or with a warning of a field, did no better than predicting no change, and those with a gap of over 6 eV were about 1.2 eV off. The work and the dipole are unchecked. About a fifth of the library was added after this comparison: most of its magnets, ordered alloys and semimetals, every crystal of over 24 atoms, and those with Pr, Nd or a noble gas.", "properties": {"valence offset": {"bar": "missed, with a mean error in a change of 0.92 eV, against a bar of 0.35 and 1.76 for predicting no change", "least_change_taken_as_resolved": "0.95 eV"}, "conduction offset": {"bar": "missed, with a mean error in a change of 0.70 eV, against a bar of 0.35 and 1.42 for predicting no change", "least_change_taken_as_resolved": "0.95 eV"}}}, "warnings": ["Nothing tests how far the two crystals would react in time, or whether this interface could be grown. Other faces, endings or oxygen contents can give very different values."], "substrate": {"formula": "AlN", "space_group": "P6_3mc", "lattice_lengths_A": [3.102, 3.102, 4.972], "face": "(10-10)", "cells_in_the_ending": 1, "outer_planes_before_relaxing": "AlN, AlN at 0.9 Å, AlN at 2.7 Å", "on_the_relaxed_bare_face": "each element's outermost atom lies at a depth of 0.0 Å for N and 0.2 Å for Al", "hse06_gap_eV": 5.64, "r2scan_rvv10_gap_without_spin_orbit_coupling_eV": 4.88, "spin_orbit_coupling_included": false, "bare_ionisation_energy_eV": 6.85, "bare_electron_affinity_eV": 1.21}, "film": {"formula": "Sr2Ge", "space_group": "Pnma", "lattice_lengths_A": [8.11, 5.14, 9.569], "face": "(100)", "cells_in_the_ending": 1, "outer_planes_before_relaxing": "Sr, Sr at 1.1 Å, Ge₂ at 1.9 Å, Sr at 2.7 Å", "on_the_relaxed_bare_face": "each element's outermost atom lies at a depth of 0.0 Å for Sr and 1.2 Å for Ge", "note": "The lattice lengths are the unstrained crystal's, and the bare levels the strained film's.", "hse06_gap_eV": 0.78, "r2scan_rvv10_gap_without_spin_orbit_coupling_eV": 0.64, "spin_orbit_coupling_included": true, "bare_ionisation_energy_eV": 2.12, "bare_electron_affinity_eV": 1.34}, "fit": "1 cell of Sr₂Ge(100) on 3 of AlN(10-10), with [010] along [0001], in 46.3 Å² and 120 atoms; the film is strained by −2.8% and −3.3% in the plane and +2.2% along its normal", "values": {"valence_offset_eV": 3.34, "conduction_offset_eV": -1.52, "work_of_separation_J_per_m2": 1.53, "shortest_distance_across_A": 2.51, "interface_dipole_eV": -1.39, "alignment": "straddling (type I), with the lower conduction edge in Sr₂Ge and the higher valence edge in Sr₂Ge"}, "standard_errors": {}, "definitions": {"valence_offset_eV": "The film's valence edge less the substrate's.", "conduction_offset_eV": "The film's conduction edge less the substrate's.", "work_of_separation_J_per_m2": "The energy to part the interface into two relaxed slabs, with the film still strained.", "shortest_distance_across_A": "The shortest distance between an atom of the substrate and one of the film.", "interface_dipole_eV": "How far joining raises the film's levels against the substrate's, from where a common vacuum level puts them."}, "search": ["the learned potential PET-MAD, with D3's dispersion, relaxed 32 placings, and has a work of separation of 1.60 J/m² for this one", "AlN ends, before relaxing and in one cell of its face, in AlN, AlN at 0.9 Å, AlN at 2.7 Å", "Sr₂Ge ends, before relaxing and in one cell of its face, in Sr, Sr at 1.1 Å, Ge₂ at 1.9 Å, Sr at 2.7 Å"], "other_endings": [], "bonding": "shortest distance across 2.51 Å (Sr–N, the film's atom first); contacts within 1.17 times their covalent radii and 0.7 Å of both atoms' shortest: Sr–N 8.6 per nm² at 2.51–2.98 Å, Sr–Al 4.3 per nm² at 3.01–3.14 Å", "structure": {"cell_A": [[0.0, 4.972, 0.0], [-9.305, 0.0, 0.0], [0.0, 0.0, 56.0]], "symbols": "Al N Al N Al N Al N Al N Al N Al N Al N Al N Al N Al N Al N Al N Al N Al N Al N Al N Al N Al N Al N Al N Al N Al N Al N Al N Al N Al N Al N Al N Al N Al N Al N Al N Al N Al N Al N Al N Al N Al N Al N Al N Al N Sr Sr Ge Ge Sr Sr Sr Sr Ge Ge Sr Sr Sr Sr Ge Ge Sr Sr Sr Sr Ge Ge Sr Sr Sr Sr Ge Ge Sr Sr Sr Sr Ge Ge Sr Sr", "substrate_atoms": 84, "positions_from_the_learned_potential_A": [[-3.1, 4.84, 6.78], [-3.1, 3.09, 6.58], [-4.65, 2.5, 7.35], [-4.65, 0.6, 7.41], [-4.65, 4.95, 9.26], [-4.65, 3.06, 9.22], [-6.2, 2.49, 10.1], [-6.2, 0.59, 10.11], [-3.1, 4.96, 11.9], [-3.1, 3.07, 11.9], [-4.65, 2.48, 12.8], [-4.65, 0.58, 12.8], [-4.65, 4.96, 14.59], [-4.65, 3.07, 14.59], [-6.2, 2.48, 15.48], [-6.2, 0.58, 15.48], [-3.1, 4.96, 17.27], [-3.1, 3.07, 17.27], [-4.65, 2.48, 18.17], [-4.65, 0.58, 18.17], [-4.65, 4.97, 19.95], [-4.66, 3.06, 19.99], [-6.23, 2.46, 20.84], [-6.21, 0.57, 20.85], [-3.1, 4.96, 22.72], [-3.1, 3.06, 22.67], [-4.67, 2.33, 23.25], [-4.69, 0.56, 23.51], [-0.0, 4.84, 6.78], [-0.0, 3.09, 6.58], [-1.55, 2.5, 7.35], [-1.55, 0.6, 7.41], [-1.55, 4.95, 9.26], [-1.55, 3.06, 9.22], [-3.1, 2.49, 10.1], [-3.1, 0.59, 10.11], [-0.0, 4.96, 11.9], [-0.0, 3.07, 11.9], [-1.55, 2.48, 12.8], [-1.55, 0.58, 12.8], [-1.55, 4.96, 14.59], [-1.55, 3.07, 14.59], [-3.1, 2.48, 15.48], [-3.1, 0.58, 15.48], [-0.0, 4.96, 17.27], [-0.0, 3.07, 17.27], [-1.55, 2.48, 18.17], [-1.55, 0.58, 18.17], [-1.55, 4.97, 19.95], [-1.54, 3.07, 19.98], [-3.1, 2.46, 20.8], [-3.1, 0.57, 20.88], [-9.25, 4.96, 22.59], [-9.27, 3.06, 22.69], [-1.53, 2.34, 23.26], [-1.51, 0.56, 23.47], [-6.21, 4.84, 6.78], [-6.2, 3.09, 6.58], [-7.75, 2.5, 7.35], [-7.76, 0.6, 7.41], [-7.76, 4.95, 9.26], [-7.76, 3.06, 9.22], [-0.0, 2.49, 10.1], [-0.0, 0.59, 10.11], [-6.2, 4.96, 11.9], [-6.2, 3.07, 11.9], [-7.75, 2.48, 12.8], [-7.75, 0.58, 12.8], [-7.75, 4.96, 14.59], [-7.75, 3.07, 14.59], [-9.3, 2.48, 15.48], [-9.3, 0.58, 15.48], [-6.2, 4.96, 17.27], [-6.2, 3.07, 17.27], [-7.75, 2.48, 18.17], [-7.75, 0.58, 18.17], [-7.75, 4.96, 19.93], [-7.75, 3.07, 19.96], [-9.27, 2.47, 20.83], [-9.29, 0.58, 20.82], [-6.25, 4.96, 22.63], [-6.23, 3.06, 22.69], [-7.75, 2.4, 23.71], [-7.76, 0.54, 23.56], [-3.73, 2.58, 49.42], [-7.62, 2.58, 49.03], [-5.6, 0.09, 48.2], [-0.99, 2.58, 47.62], [-2.59, 0.09, 46.98], [-8.28, 0.09, 46.07], [-5.03, 2.58, 45.62], [-1.29, 2.58, 44.47], [-2.99, 0.09, 43.77], [-7.64, 2.57, 43.65], [-5.96, 0.09, 42.88], [-0.38, 0.08, 41.81], [-3.66, 2.58, 41.46], [-7.39, 2.57, 40.39], [-5.7, 0.09, 39.62], [-1.05, 2.57, 39.51], [-2.74, 0.08, 38.74], [-8.32, 0.09, 37.67], [-5.03, 2.57, 37.32], [-1.3, 2.58, 36.25], [-2.99, 0.09, 35.49], [-7.64, 2.57, 35.36], [-5.96, 0.09, 34.6], [-0.38, 0.08, 33.53], [-3.66, 2.58, 33.18], [-7.39, 2.57, 32.11], [-5.7, 0.09, 31.34], [-1.05, 2.57, 31.22], [-2.77, 0.09, 30.52], [-8.33, 0.08, 29.33], [-5.1, 2.58, 28.78], [-1.49, 2.57, 27.94], [-3.14, 0.08, 27.5], [-7.75, 2.61, 26.63], [-5.8, 0.11, 25.75], [-0.22, 0.1, 25.58]], "relaxed_positions_A": [[-3.1, 4.84, 6.78], [-3.1, 3.09, 6.58], [-4.65, 2.5, 7.35], [-4.65, 0.6, 7.41], [-4.65, 4.95, 9.26], [-4.65, 3.06, 9.22], [-6.2, 2.49, 10.1], [-6.2, 0.59, 10.11], [-3.1, 4.96, 11.9], [-3.1, 3.07, 11.9], [-4.65, 2.48, 12.8], [-4.65, 0.58, 12.8], [-4.65, 4.96, 14.59], [-4.65, 3.07, 14.59], [-6.2, 2.48, 15.48], [-6.2, 0.58, 15.48], [-3.1, 4.96, 17.27], [-3.1, 3.07, 17.27], [-4.65, 2.48, 18.17], [-4.65, 0.58, 18.17], [-4.65, 4.97, 19.97], [-4.66, 3.06, 19.97], [-6.22, 2.47, 20.87], [-6.21, 0.58, 20.84], [-3.1, 4.98, 22.73], [-3.1, 3.08, 22.66], [-4.66, 2.38, 23.34], [-4.69, 0.59, 23.5], [-0.0, 4.84, 6.78], [-0.0, 3.09, 6.58], [-1.55, 2.5, 7.35], [-1.55, 0.6, 7.41], [-1.55, 4.95, 9.26], [-1.55, 3.06, 9.22], [-3.1, 2.49, 10.1], [-3.1, 0.59, 10.11], [0.0, 4.96, 11.9], [0.0, 3.07, 11.9], [-1.55, 2.48, 12.8], [-1.55, 0.58, 12.8], [-1.55, 4.96, 14.59], [-1.55, 3.07, 14.59], [-3.1, 2.48, 15.48], [-3.1, 0.58, 15.48], [0.0, 4.96, 17.27], [0.0, 3.07, 17.27], [-1.55, 2.48, 18.17], [-1.55, 0.58, 18.17], [-1.56, 4.97, 19.97], [-1.54, 3.07, 19.97], [-3.1, 2.47, 20.83], [-3.11, 0.57, 20.87], [-9.26, 4.99, 22.6], [-9.27, 3.09, 22.68], [-1.53, 2.4, 23.36], [-1.51, 0.6, 23.46], [-6.21, 4.84, 6.78], [-6.2, 3.09, 6.58], [-7.75, 2.5, 7.35], [-7.76, 0.6, 7.41], [-7.76, 4.95, 9.26], [-7.76, 3.06, 9.22], [-0.0, 2.49, 10.1], [-0.0, 0.59, 10.11], [-6.2, 4.96, 11.9], [-6.2, 3.07, 11.9], [-7.75, 2.48, 12.8], [-7.75, 0.58, 12.8], [-7.75, 4.96, 14.59], [-7.75, 3.07, 14.59], [-9.3, 2.48, 15.48], [-9.3, 0.58, 15.48], [-6.2, 4.96, 17.27], [-6.2, 3.07, 17.27], [-7.75, 2.48, 18.17], [-7.75, 0.58, 18.17], [-7.75, 4.97, 19.94], [-7.75, 3.07, 19.96], [-9.28, 2.48, 20.86], [-9.29, 0.59, 20.81], [-6.25, 4.98, 22.64], [-6.23, 3.08, 22.69], [-7.75, 2.43, 23.72], [-7.76, 0.57, 23.55], [-3.75, 2.56, 49.36], [-7.64, 2.55, 48.96], [-5.62, 0.07, 48.14], [-1.0, 2.55, 47.56], [-2.61, 0.07, 46.92], [-8.29, 0.06, 46.0], [-5.04, 2.55, 45.56], [-1.3, 2.55, 44.41], [-3.01, 0.07, 43.71], [-7.66, 2.55, 43.58], [-5.97, 0.07, 42.82], [-0.4, 0.06, 41.75], [-3.68, 2.56, 41.4], [-7.41, 2.55, 40.33], [-5.72, 0.06, 39.56], [-1.07, 2.55, 39.44], [-2.75, 0.06, 38.67], [-8.33, 0.07, 37.6], [-5.05, 2.54, 37.25], [-1.32, 2.56, 36.18], [-3.01, 0.07, 35.42], [-7.66, 2.55, 35.3], [-5.97, 0.07, 34.53], [-0.4, 0.06, 33.46], [-3.68, 2.56, 33.11], [-7.41, 2.55, 32.04], [-5.72, 0.06, 31.28], [-1.07, 2.55, 31.16], [-2.81, 0.06, 30.44], [-8.34, 0.07, 29.35], [-5.13, 2.58, 28.72], [-1.49, 2.54, 27.89], [-3.13, 0.02, 27.38], [-7.77, 2.63, 26.55], [-5.79, 0.13, 25.75], [-0.27, 0.1, 25.59]], "largest_force_eV_per_A": 0.033}, "run_times": ["structure search with the learned potential PET-MAD and D3 (120 atoms): 206 s on 16 vCPUs (Intel Xeon).", "r²SCAN+rVV10 potentials and edges of a bulk crystal in our DFT code, 2 runs (4 to 12 atoms): 4 to 7 s each on 16 vCPUs (AMD EPYC).", "HSE06 band edges of a bulk crystal in our DFT code, 2 runs (4 to 12 atoms): 8 to 15 s each on 16 vCPUs (Intel Xeon).", "r²SCAN+rVV10 relaxation of a slab in our DFT code, 3 runs (36 to 120 atoms): 68 to 686 s each on 16 vCPUs (Intel Xeon).", "r²SCAN+rVV10 single point of a slab in our DFT code, 3 runs (36 to 120 atoms): 14 to 80 s each on 16 vCPUs (AMD EPYC, Intel Xeon)."]}